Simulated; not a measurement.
{"reaction": "Co(EtCp)2 + Al(CH3)3 → Co(EtCp)(CH3) + Al(EtCp)(CH3)2", "what": "Exchange of ligands in the gas: EtCp on Co changes places with CH3 on the Al of Al(CH3)3.", "abbreviations": {"EtCp": "ethylcyclopentadienyl, C7H9"}, "about": "One reaction of two uncharged molecules in the gas. The first is a precursor for atomic layer or chemical vapour deposition, a fragment of one or the product of its earlier exchanges, and the other a co-reactant, etchant, by-product or radical that it may meet. Such reactions run where doses overlap, and are only analogues of those on a surface. The reaction was listed by rule, so the same pair may react faster in another way, and its molecules may never have been made. Each is taken as a monomer, though some, such as BH3 and many of Al's, dimerise. Formulas show which atoms are joined, and no multiple bonds.", "method": {"program": "PySCF 2.15.1, in Gaussian basis sets with density fitting. Elements beyond Kr have scalar-relativistic core potentials, and lighter ones no relativity.", "search": "The learned potential OrbMol-v2 searched each molecule's shapes, conformers and spins. It sought the path from random guesses with the bonds half made, and by drawing the free molecules together, and followed each saddle down on both sides. Isomers of one complex are taken to interconvert freely.", "structures": "The lowest few forms of each molecule and the lowest path's saddles were relaxed in ωB97X-D3(BJ), in def2-TZVP with def2-SVP on C and H. So were that path's intermediates, and the reactants' complex and the deepest one where the potential binds them by over 34 kJ/mol, in one whole spin. That functional also gave the harmonic vibrations (by finite differences), the dipoles, the Mayer bond orders and the Hirshfeld charges, whose free atoms are spherical, spin-restricted Hartree–Fock ones.", "energies": "Single points on those structures in def2-TZVPD, with no counterpoise correction. ωB97M-V is the main method, and each molecule has the spin that is lowest in it. Open shells are unrestricted, and so is a singlet saddle, pair's complex or molecule with a partly filled d shell, where ωB97X-D3(BJ) finds that lower. Those states were tested for stability only in that functional, from which the others start. The d⁰ molecules of Cr, Ru and Os were tested too, unless a doubt says otherwise, but are taken as open shells only where all four functionals prefer that by 8 kJ/mol or more, since exact exchange favours it. Other singlet molecules are restricted and untested. r²SCAN has no exact exchange, and usually puts barriers too low. Spin–orbit coupling is left out, but for the levels of free O, OH and halogen atoms, which are from separate first-order PBE0 runs in our DFT code.", "thermal_terms": "Ideal gases at 1 bar, of rigid rotors with unscaled harmonic vibrations, each in one conformer. The entropy of modes under about 100 cm⁻¹ is damped by Grimme's formula. All the methods share these terms.", "rates": "Transition-state theory from the free reactants over each saddle, with Eckart's tunnelling. That is in series with their meeting, as hard spheres 5 Å across, and with the products' parting, by detailed balance with such a meeting (or for a single product, with its falling apart at kT/h). They're forward rates, in the limit of high pressure, with any complex in a steady state. An error of 10 kJ/mol changes one eightfold at 300 °C. The shared entropies' error can be tenfold too, and isn't in the spread."}, "known_errors": ["Against measurements on small molecules, ωB97M-V missed three of our five marks. Its reaction enthalpies are off by 7 kJ/mol on average (8%) in 27 cases with no transition metal, which passed, and by 20 (24%) in 14 with one, which missed. Its 16 rates of abstraction are off threefold on average, which passed. Its 12 other rates are off twentyfold, and their changes between like cases by 106%, which missed. The worst are its only two of transition metals: Ti(NMe2)4 with NH3 is ten million times too slow, for no known reason, and Fe(CO)4 with H2, which changes spin, 20,000 times too fast. Its 20 activation energies are off by 7 kJ/mol (42%), which missed. In that order CCSD(T), which lacks that Ti case, is off by 6%, 16%, elevenfold, eightfold and 21%. Four more cases have no calculated rate. Nearly all the rates are of silanes and germanes, and none is of Mo, W, Ru, Rh or Ir, nor of an exchange between centres, a silylation, an addition to an oxo or a transfer of O.", "In 47 random cases with a rate, most of them small, a separate search from other random starts gave one over ten times higher in 1 (2%), by 300,000 times, and over ten times lower in 2.", "DFT refines only the potential's lowest saddle for a stage, unless that fails. "], "molecules": {"Co(EtCp)2": {"spin": "doublet", "other_spins_over_it_kJ_mol": {"quartet": {"ωB97M-V": 13.8, "PW6B95-D3(BJ)": 22.4, "PBE0-D3(BJ)": 17.1, "r²SCAN-D4": 60.4}}, "reacting_bonds": ["Co–C 2.08 Å, order 0.49; summed over that group's 5 donor atoms, 2.16"], "charges_e": ["Co +0.11"], "dipole_D": 0.55, "symmetry_number": 2}, "Al(CH3)3": {"spin": "singlet", "reacting_bonds": ["Al–C 1.96 Å, order 1.05"], "dipole_D": 0.01, "symmetry_number": 6}, "Co(EtCp)(CH3)": {"spin": "quartet", "reacting_bonds": ["Co–C 1.98 Å, order 1.05"], "charges_e": ["Co +0.33"], "dipole_D": 1.2, "symmetry_number": 1}, "Al(EtCp)(CH3)2": {"spin": "singlet", "reacting_bonds": ["Al–C 2.25 Å, order 0.43; summed over that group's 5 donor atoms, 1.87"], "charges_e": ["Al +0.48"], "dipole_D": 1.22, "symmetry_number": 1}}, "reaction_enthalpy_at_298_K_kJ_mol": {"ωB97M-V": 102.2, "PW6B95-D3(BJ)": 105.7, "PBE0-D3(BJ)": 96.2, "r²SCAN-D4": 146.6, "range": "50.4 kJ/mol, 45% of their mean size", "signs": "agree"}, "of_which_zero_point_kJ_mol": 0.1, "reaction_entropy_at_298_K_J_mol_K": 45.0, "ωB97M-V_reaction_free_energy_at_1_bar_kJ_mol": {"100 °C": 85.6, "200 °C": 81.6, "300 °C": 77.6, "400 °C": 73.7}, "paths": [{"whole_spin": "doublet", "tries": 200, "path": "The lowest found. A lower one may exist.", "stages": [{"saddle_between": "the reactants' complex and an intermediate with both the old and the new bonds, by descents in DFT", "imaginary_mode_cm-1": "150i", "enthalpy_over_the_free_reactants_at_298_K_kJ_mol": {"ωB97M-V": 65.6, "PW6B95-D3(BJ)": 58.0, "PBE0-D3(BJ)": 61.6, "r²SCAN-D4": 65.6, "range": "7.6 kJ/mol, 12% of their mean size", "signs": "agree"}, "of_which_zero_point_kJ_mol": 6.5, "entropy_at_298_K_J_mol_K": -199.8, "parting": ["Co–C 2.09 Å, order 0.47; summed over that group's 5 donor atoms, 1.43", "Al–C 1.99 Å, order 0.97"], "forming": ["Co–C 2.83 Å, order 0.13", "Al–C 2.37 Å, order 0.30; summed over that group's 5 donor atoms, 0.37"], "charge_on_the_first_reactants_atoms_e": 0.25, "spin_on_them": 0.99, "structure_Å": "Co 0.00 0.00 0.00; C -2.75 0.32 2.88; H -3.70 0.61 2.41; H -2.95 0.13 3.94; H -2.08 1.19 2.82; C -2.15 -0.91 2.20; H -2.86 -1.75 2.27; H -1.25 -1.24 2.75; C -1.81 -0.71 0.75; C -1.22 -1.71 -0.12; H -0.90 -2.70 0.20; C -1.12 -1.17 -1.41; H -0.69 -1.66 -2.28; C -1.62 0.17 -1.36; H -1.64 0.87 -2.19; C -2.11 0.43 -0.05; H -2.54 1.36 0.29; C 2.47 -2.62 -0.87; H 3.09 -3.45 -1.26; H 2.10 -2.04 -1.73; H 1.60 -3.05 -0.36; C 3.28 -1.73 0.07; H 4.16 -1.32 -0.46; H 3.68 -2.34 0.90; C 2.49 -0.58 0.65; C 2.73 0.78 0.45; H 3.52 1.20 -0.18; C 1.70 1.55 1.10; H 1.77 2.61 1.37; C 0.87 0.62 1.80; H 0.11 0.88 2.55; C 1.34 -0.69 1.50; H 0.97 -1.62 1.94; Al 1.03 2.62 -0.90; C 2.52 3.90 -0.99; H 2.53 4.61 -0.14; H 3.52 3.44 -1.04; H 2.41 4.52 -1.90; C -0.70 3.48 -0.47; H -1.02 3.30 0.58; H -1.54 3.15 -1.11; H -0.61 4.57 -0.59; C 1.21 1.18 -2.27; H 2.26 1.27 -2.61; H 1.10 0.11 -2.00; H 0.55 1.34 -3.13"}, {"no_barrier": "On the potential the free products can fall together into an intermediate with both the old and the new bonds with no barrier. ωB97X-D3(BJ) single points at 21 places on that approach, from +56 to -99 kJ/mol over those molecules in their lowest spins, show none over 4 kJ/mol, though one between two of them wouldn't show, and that functional and basis tend to bind more than ωB97M-V does."}], "lowest_complexes_found": [{"what": "the reactants' complex", "enthalpy_over_the_free_reactants_at_298_K_kJ_mol": {"ωB97M-V": -47.5, "PW6B95-D3(BJ)": -47.0, "PBE0-D3(BJ)": -48.3, "r²SCAN-D4": -50.3, "range": "3.3 kJ/mol, 7% of their mean size", "signs": "agree"}, "entropy_at_298_K_J_mol_K": -180.3, "parting": ["Co–C 2.07 Å, order 0.48; summed over that group's 5 donor atoms, 2.08", "Al–C 1.97 Å, order 1.06"], "forming": ["Co–C 4.96 Å, order 0.00", "Al–C 2.40 Å, order 0.24; summed over that group's 5 donor atoms, 0.29"], "charge_on_the_first_reactants_atoms_e": 0.27, "spin_on_them": 0.97}, {"what": "an intermediate with both the old and the new bonds", "enthalpy_over_the_free_reactants_at_298_K_kJ_mol": {"ωB97M-V": 20.3, "PW6B95-D3(BJ)": 18.9, "PBE0-D3(BJ)": 13.8, "r²SCAN-D4": 15.5, "range": "6.5 kJ/mol, 38% of their mean size", "signs": "agree"}, "entropy_at_298_K_J_mol_K": -198.0, "parting": ["Co–C 2.20 Å, order 0.42; summed over that group's 5 donor atoms, 0.99", "Al–C 2.13 Å, order 0.54"], "forming": ["Co–C 2.06 Å, order 0.67", "Al–C 2.14 Å, order 0.50; summed over that group's 5 donor atoms, 0.75"], "other_bonds_between_the_two": ["Co–Al 2.65 Å, order 0.22"], "charge_on_the_first_reactants_atoms_e": 0.13, "spin_on_them": 0.98}]}, {"whole_spin": "quartet", "tries": 224, "path": "The lowest found, which DFT didn't confirm whole, so it has no rate. A lower one may exist.", "stages": [{"no_saddle_in_DFT": "The potential has one between the reactants' complex and an intermediate with both the old and the new bonds. Its run crashed, or ran out of time or memory."}, {"no_barrier": "On the potential the free products can fall together into an intermediate with both the old and the new bonds with no barrier. ωB97X-D3(BJ) single points at 20 places on that approach, from -14 to -120 kJ/mol over those molecules in their lowest spins, show none over 4 kJ/mol, though one between two of them wouldn't show, and that functional and basis tend to bind more than ωB97M-V does."}]}], "rates": {"whole_spin": "doublet", "caution": "Some of these results are doubtful; see the notes after them.", "°C": [100, 200, 300, 400], "log10_rate_constant_cm3_per_molecule_and_s": {"ωB97M-V": [-26.0, -23.9, -22.4, -21.4], "PW6B95-D3(BJ)": [-25.0, -23.0, -21.7, -20.8], "PBE0-D3(BJ)": [-25.5, -23.4, -22.0, -21.1], "r²SCAN-D4": [-27.8, -24.0, -22.4, -21.4], "range": [2.8, 1.0, 0.7, 0.6]}, "ωB97M-V_log10_chance_per_collision": [-16.5, -14.4, -13.0, -12.0], "ωB97M-V_limited_at_300_°C_by": "a saddle", "ωB97M-V_tunnelling_factor_at_the_highest_saddle": [1.0, 1.0, 1.0, 1.0], "notes_on_the_results": {"caution": ["The quartet path has no rate, and may lie lower, so the real rate may be far higher than the one given."]}}, "doubts": ["Some of these results are doubtful; see the notes after them."], "notes_on_the_results": {"doubts": ["The doublet saddle mixes spins (⟨S²⟩ is 0.86 in ωB97M-V, for 0.75), so one determinant describes it poorly, and nothing was projected out.", "The rate is the doublet path's, which the products in their lowest spins can reach only by a change of spin. That crossing wasn't calculated, and can make it far slower, unless they can first form in that spin at little cost.", "The quartet path has no rate, and may lie lower, so the real rate may be far higher than the one given."]}, "run_times": ["search over shapes, conformers and spins, with the learned potential OrbMol-v2, 2 runs (25 to 33 atoms): 121 to 531 s each on 16 vCPUs (AMD EPYC).", "ωB97X-D3(BJ) relaxations and vibrations, and single points in four functionals, in PySCF (33 atoms): 18,041 s on 16 vCPUs (AMD EPYC).", "search over shapes, conformers and spins, with the learned potential OrbMol-v2, 2 runs (13 to 21 atoms): 26 to 124 s each on 4 vCPUs (AMD EPYC, Intel Xeon).", "ωB97X-D3(BJ) relaxations and vibrations, and single points in four functionals, in PySCF (13 atoms): 320 s on 4 vCPUs (AMD EPYC).", "ωB97X-D3(BJ) relaxations and vibrations, and single points in four functionals, in PySCF, 2 runs (21 to 25 atoms): 1,921 to 7,843 s each on 8 vCPUs (AMD EPYC, Intel Xeon).", "search for a reaction's path, with the learned potential OrbMol-v2, 2 runs (46 atoms): 2,877 to 3,140 s each on 16 vCPUs (AMD EPYC, Intel Xeon).", "ωB97X-D3(BJ) saddle search and vibrations, and single points in four functionals, in PySCF (46 atoms): 52,458 s on 32 vCPUs (AMD EPYC).", "ωB97X-D3(BJ) single points along a path, in PySCF, 2 runs (46 atoms): 16,225 to 19,329 s each on 32 vCPUs (AMD EPYC).", "ωB97X-D3(BJ) relaxation of a complex, its vibrations, and single points in four functionals, in PySCF, 2 runs (46 atoms): 24,202 to 29,702 s each on 32 vCPUs (AMD EPYC).", "search for a reaction's path, with the learned potential OrbMol-v2, 2 runs (46 atoms): 2,633 to 3,441 s each on 32 vCPUs (AMD EPYC).", "a saddle search in PySCF, with no result as it passed its time limit: 60,004 s on 32 vCPUs (AMD EPYC).", "a saddle search in PySCF, with no result as it passed its time limit: 60,004 s on 60 vCPUs (AMD EPYC)."]}